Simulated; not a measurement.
{"material": "amorphous Si₅₉Y₄₁ oxynitride with 23% N", "family": "silicate, aluminate and oxynitride glasses", "design": {"Al": 0, "Mg": 0, "Sr": 0, "La": 0, "Y": 41, "Sc": 0, "Ta": 0, "Ti": 0, "nitrogen": 23}, "nominal_atomic_percent": {"Si": 22.61, "Y": 15.71, "O": 47.5, "N": 14.19}, "method": "One small cell of this glass, which a learned potential quenched from the melt. r²SCAN in the DFT code relaxed the atoms without spin, in a cell whose volume the potential had set, and HSE06 was run on the result. A gap lies between a cell's highest filled and lowest empty levels at Γ, so tail and defect states count. The formation energy is from the elements' crystals and O₂ and N₂ molecules, with no correction. The quench is many orders of magnitude faster than any real melt's, and the glass has no hydrogen or pores, so a deposited film may be denser or lighter. This composition may crystallise, unmix or lose nitrogen when it is really melted.", "check_against_measurements": "None of these values has been checked against measurements.", "atoms_in_the_cell": {"N": 12, "O": 38, "Si": 19, "Y": 12}, "shows_crystalline_order": false, "formation_energy_ev_per_atom": -2.792, "r2scan_gap_ev": 3.822, "hse06_gap_ev": 4.715, "relaxation": {"converged": true, "steps": 6, "energy_change_ev": -0.113, "largest_force_left_ev_per_angstrom": 0.049}, "structure_from_the_learned_potential": {"cubic_cell_side_angstrom": 10.22, "positions_angstrom": {"N": [[0.011, 8.521, 6.634], [2.728, 0.66, 0.109], [9.296, 5.641, 6.774], [4.563, 6.537, 8.769], [4.534, 4.074, 7.471], [4.508, 5.372, 1.28], [5.847, 1.913, 5.972], [9.686, 3.01, 5.789], [1.878, 0.095, 5.509], [5.106, 9.967, 9.27], [4.494, 0.316, 4.097], [3.54, 2.944, 4.811]], "O": [[6.57, 6.066, 7.032], [0.771, 6.755, 8.599], [3.109, 2.989, 2.074], [0.687, 0.883, 7.746], [3.654, 1.548, 7.798], [7.69, 4.757, 1.633], [5.066, 2.85, 0.467], [0.233, 0.439, 0.925], [1.602, 8.403, 1.204], [2.318, 0.103, 2.726], [6.234, 2.175, 8.455], [9.708, 4.528, 3.338], [6.347, 9.619, 2.212], [8.411, 8.616, 1.236], [6.159, 7.539, 0.341], [1.178, 2.708, 3.868], [7.966, 7.5, 5.511], [8.83, 2.018, 3.464], [4.947, 6.538, 4.499], [2.607, 3.947, 9.965], [2.537, 9.328, 8.052], [3.04, 8.228, 4.245], [6.793, 7.193, 2.879], [8.759, 3.225, 8.253], [2.788, 6.507, 6.269], [7.306, 1.112, 0.268], [7.429, 10.174, 7.992], [7.41, 4.839, 4.862], [1.039, 3.817, 7.742], [10.049, 8.151, 3.88], [5.7, 2.532, 3.205], [10.13, 6.078, 1.399], [6.403, 5.134, 9.413], [9.688, 3.448, 0.757], [4.907, 8.329, 6.249], [8.234, 9.872, 4.949], [2.334, 5.096, 3.437], [8.544, 7.581, 8.585]], "Si": [[5.012, 2.484, 7.33], [1.739, 10.045, 1.214], [9.759, 7.119, 7.588], [5.286, 6.159, 0.046], [4.917, 1.953, 4.548], [1.292, 9.731, 6.992], [9.317, 4.708, 1.76], [9.804, 3.097, 4.117], [3.878, 7.288, 5.432], [6.923, 8.175, 1.637], [9.246, 8.585, 5.187], [2.911, 9.929, 4.248], [7.806, 5.896, 5.945], [3.511, 0.202, 8.87], [9.702, 3.994, 7.163], [3.832, 3.864, 0.826], [6.492, 0.678, 9.119], [5.486, 5.293, 7.99], [2.595, 3.527, 3.553]], "Y": [[1.809, 2.256, 6.143], [1.393, 6.935, 3.011], [7.438, 3.349, 10.107], [6.119, 8.748, 4.409], [8.521, 0.495, 2.051], [6.002, 5.016, 3.234], [6.242, 8.192, 8.117], [0.97, 2.337, 9.675], [10.017, 7.794, 0.101], [2.579, 5.501, 8.158], [4.683, 1.036, 1.711], [7.997, 1.449, 6.385]]}}, "structure_relaxed_by_dft": {"cubic_cell_side_angstrom": 10.22, "positions_angstrom": {"N": [[0.015, 8.542, 6.643], [2.696, 0.662, 0.112], [9.306, 5.658, 6.774], [4.563, 6.533, 8.743], [4.516, 4.058, 7.484], [4.548, 5.34, 1.264], [5.85, 1.915, 5.985], [9.692, 3.021, 5.759], [1.887, 0.132, 5.513], [5.091, 9.953, 9.296], [4.508, 0.303, 4.107], [3.558, 2.929, 4.785]], "O": [[6.569, 6.053, 7.015], [0.782, 6.786, 8.601], [3.139, 3.007, 2.07], [0.682, 0.908, 7.737], [3.641, 1.545, 7.824], [7.696, 4.741, 1.636], [5.079, 2.812, 0.48], [0.222, 0.427, 0.984], [1.611, 8.397, 1.228], [2.36, 0.118, 2.727], [6.229, 2.149, 8.465], [9.76, 4.578, 3.309], [6.307, 9.571, 2.203], [8.396, 8.601, 1.231], [6.176, 7.492, 0.335], [1.186, 2.724, 3.857], [7.944, 7.536, 5.548], [8.841, 2.093, 3.377], [4.95, 6.547, 4.511], [2.636, 3.921, 9.939], [2.517, 9.343, 8.048], [3.021, 8.224, 4.26], [6.808, 7.172, 2.885], [8.688, 3.222, 8.171], [2.775, 6.478, 6.265], [7.307, 1.101, 0.289], [7.44, 10.146, 8.051], [7.436, 4.869, 4.838], [1.005, 3.828, 7.772], [10.029, 8.161, 3.898], [5.725, 2.503, 3.209], [10.125, 6.1, 1.364], [6.404, 5.098, 9.384], [9.703, 3.493, 0.709], [4.877, 8.332, 6.259], [8.246, 9.907, 4.934], [2.343, 5.105, 3.451], [8.545, 7.58, 8.58]], "Si": [[5.0, 2.467, 7.347], [1.733, 10.036, 1.239], [9.77, 7.131, 7.593], [5.291, 6.128, 0.019], [4.934, 1.942, 4.551], [1.286, 9.76, 6.984], [9.322, 4.728, 1.742], [9.815, 3.137, 4.086], [3.861, 7.279, 5.446], [6.913, 8.142, 1.635], [9.238, 8.609, 5.207], [2.921, 9.92, 4.261], [7.819, 5.913, 5.937], [3.497, 0.195, 8.879], [9.697, 4.002, 7.138], [3.858, 3.845, 0.808], [6.48, 0.661, 9.145], [5.484, 5.279, 7.967], [2.61, 3.536, 3.544]], "Y": [[1.799, 2.28, 6.118], [1.362, 6.919, 3.039], [7.439, 3.338, 10.115], [6.092, 8.715, 4.396], [8.507, 0.468, 2.104], [5.983, 5.004, 3.243], [6.233, 8.184, 8.094], [1.016, 2.348, 9.672], [10.02, 7.825, 0.09], [2.569, 5.496, 8.167], [4.674, 1.024, 1.742], [7.996, 1.489, 6.464]]}}, "run_times": ["a learned potential's quench at 7 K/ps in LAMMPS, 4 melts to a run, 4 runs (399 to 402 atoms): 3,577 to 4,569 s each on 4 vCPUs (AMD EPYC).", "a learned potential's quench of 6 small cells in LAMMPS (81 atoms): 302 s on 4 vCPUs (AMD EPYC).", "r²SCAN relaxation, 6 runs (78 to 81 atoms): 28 to 130 s each on 16 vCPUs (AMD EPYC, Intel Xeon).", "r²SCAN single point, 6 runs (78 to 81 atoms): 7 to 13 s each on 16 vCPUs (AMD EPYC, Intel Xeon).", "HSE06 single point, 6 runs (78 to 81 atoms): 14 to 35 s each on 16 vCPUs (AMD EPYC, Intel Xeon)."]}